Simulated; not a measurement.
{"series": "Paramagnetic interstitials in zinc-blende GaAs, at the charge 0", "what_changes": "what is there (a small v is a vacancy)", "about": "These values are gathered from the members' own records, and the series may have further members that aren't given here. A pair of members is compared in the methods that have both. The methods disagree on it if two put it in opposite orders, each by more than any stated margin, and it's otherwise too close to tell if one is within that margin. Signs are counted likewise. A percentage is null where the mean size is within the margin. Agreement between methods doesn't show that they're right.", "quantities": [{"quantity": "the principal hyperfine coupling of ⁷⁵As, for the shell and along the axis where it's largest in HSE06, in MHz", "methods_and_checks": ["These are calculated by DFT in VASP, in HSE06, a dielectric-dependent PBE0, r²SCAN and PBEsol, all at HSE06's static structure, with no spin–orbit coupling. Even in the hybrids, a small isotropic part can be off by tens of per cent or more for that reason, as each record's tests on radicals show. Each cell has one k-point. For the same spin density a coupling goes as 1/S. Against measured couplings, HSE06's median error in size was 7% for nuclei other than transition-metal guests' own, which passed our check, and 39% for those, which missed it: d³ and d⁵ ions were too small, and the d⁷ and d⁸ ions of Co, Ni and Cu too large."], "members": [{"member": "As_i, S = 1/2", "HSE06": 247.0, "DD-PBE0": 215.0, "PBEsol": 219.0}, {"member": "C_i, S = 1", "note": "another state is close", "HSE06": 230.0, "DD-PBE0": 195.0, "r²SCAN": 247.0, "PBEsol": 184.0}, {"member": "H_i, S = 1/2", "note": "never the lowest charge. In PBEsol this coupling differs between the one k-point and a mesh by 11% of the larger.", "HSE06": 496.0, "DD-PBE0": 407.0, "r²SCAN": 462.0, "PBEsol": 345.0}, {"member": "Ir_i, S = 1/2", "note": "the PAW file's error in its metal's a is large", "HSE06": 292.0, "DD-PBE0": 245.0, "r²SCAN": 307.0, "PBEsol": 229.0}, {"member": "N_i, S = 1/2", "HSE06": 561.0, "DD-PBE0": 472.0, "r²SCAN": 577.0, "PBEsol": 439.0}, {"member": "Rh_i, S = 1/2", "HSE06": 153.0, "DD-PBE0": 152.0, "r²SCAN": 159.0, "PBEsol": 150.0}, {"member": "Ru_i, S = 1", "HSE06": 92.8, "DD-PBE0": 96.6, "r²SCAN": 95.9, "PBEsol": 98.8}, {"member": "Ta_i, S = 1/2", "note": "the PAW file's error in its metal's a is large", "HSE06": 132.0, "DD-PBE0": 141.0, "r²SCAN": 137.0, "PBEsol": 154.0}]}, {"quantity": "the principal hyperfine coupling of ⁶⁹Ga, for the shell and along the axis where it's largest in HSE06, in MHz", "methods_and_checks": ["These are calculated by DFT in VASP, in HSE06, a dielectric-dependent PBE0, r²SCAN and PBEsol, all at HSE06's static structure, with no spin–orbit coupling. Even in the hybrids, a small isotropic part can be off by tens of per cent or more for that reason, as each record's tests on radicals show. Each cell has one k-point. For the same spin density a coupling goes as 1/S. Against measured couplings, HSE06's median error in size was 7% for nuclei other than transition-metal guests' own, which passed our check, and 39% for those, which missed it: d³ and d⁵ ions were too small, and the d⁷ and d⁸ ions of Co, Ni and Cu too large."], "members": [{"member": "As_i, S = 1/2", "HSE06": -93.0, "DD-PBE0": -64.3, "r²SCAN": -84.6, "PBEsol": -40.6}, {"member": "C_i, S = 1", "note": "another state is close", "HSE06": 86.6, "DD-PBE0": 102.0, "r²SCAN": 101.0, "PBEsol": 111.0}, {"member": "H_i, S = 1/2", "note": "never the lowest charge", "HSE06": 1142.0, "DD-PBE0": 1043.0, "r²SCAN": 1101.0, "PBEsol": 886.0}, {"member": "Ir_i, S = 1/2", "note": "the PAW file's error in its metal's a is large", "HSE06": 79.1, "DD-PBE0": 86.1, "r²SCAN": 99.8}, {"member": "N_i, S = 1/2", "HSE06": 151.0, "DD-PBE0": 161.0, "r²SCAN": 167.0, "PBEsol": 168.0}, {"member": "Rh_i, S = 1/2", "HSE06": 63.4, "DD-PBE0": 65.9, "r²SCAN": 66.8, "PBEsol": 67.3}, {"member": "Ru_i, S = 1", "HSE06": 39.9, "DD-PBE0": 45.5, "r²SCAN": 44.9, "PBEsol": 49.8}, {"member": "Ta_i, S = 1/2", "note": "the PAW file's error in its metal's a is large", "HSE06": -117.0, "DD-PBE0": -90.2, "r²SCAN": -123.0, "PBEsol": -64.2}]}]}